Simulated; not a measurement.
{"series": "On amorphous SiO₂ with 1.4 free OH per nm², a reagent hands one F to one Si atom, while the rest of it bonds to an O atom", "what_changes": "the reagent", "about": "These values are gathered from the members' own records, and the series may have further members that aren't given here. A pair of members is compared in the methods that have both. The methods disagree on it if two put it in opposite orders, each by more than any stated margin, and it's otherwise too close to tell if one is within that margin. Signs are counted likewise. A percentage is null where the mean size is within the margin. Agreement between methods doesn't show that they're right.", "quantities": [{"quantity": "the barrier from the lowest earlier minimum on the surface to the saddle, in eV", "methods_and_checks": [{"for": ["BF₃", "CF₄", "GeF₄", "NbF₅", "PF₅", "SF₄", "TaF₅", "TiF₄", "WOF₄"], "about": "A model of a step in thermal atomic layer etching. Materials and reagents are varied systematically, so this pair needn't be a known or workable etch. A star marks what is bound to the surface. Each gas is the one written molecule, though some would condense or form dimers, as those of Al and Ga do strongly. Plane-wave PAW DFT on slabs in the DFT code, with no zero-point terms. A learned potential proposed the structures, r²SCAN+rVV10 converged them, and any other method is a single point on those. This sort of step hasn't been checked against measurements on surfaces. RPBE has no dispersion term, so can put a state that dispersion binds, as it does a large adsorbed molecule, far too high. The methods' agreement is therefore also counted without it. A search with twice the effort and another seed led DFT to a highest saddle or a product over 0.1 eV lower in 8 of 28 repeated cases (by up to 1.19 eV), and to another sort of outcome in 3. On bare oxides alone, it found a lower one in 4 of 7. Products in which the halogen has also taken the site of one of the surface's O weren't sought, so the series leave out the few that turned up. "}, {"for": ["COF₂", "SOF₂", "SiF₄"], "about": "A model of a step in thermal atomic layer etching. Materials and reagents are varied systematically, so this pair needn't be a known or workable etch. A star marks what is bound to the surface. Each gas is the one written molecule, though some would condense or form dimers, as those of Al and Ga do strongly. Plane-wave PAW DFT on slabs in the DFT code, with no zero-point terms. A learned potential proposed the structures, r²SCAN+rVV10 converged them, and any other method is a single point on those. This sort of step hasn't been checked against measurements on surfaces. RPBE has no dispersion term, so can put a state that dispersion binds, as it does a large adsorbed molecule, far too high. The methods' agreement is therefore also counted without it. A value “on a cluster” is a hybrid's on the slab, corrected to the named method on a cluster that is cut from it, and so isn't independent of that hybrid's. A search with twice the effort and another seed led DFT to a highest saddle or a product over 0.1 eV lower in 8 of 28 repeated cases (by up to 1.19 eV), and to another sort of outcome in 3. On bare oxides alone, it found a lower one in 4 of 7. Products in which the halogen has also taken the site of one of the surface's O weren't sought, so the series leave out the few that turned up. "}], "members": [{"member": "BF₃", "note": "O* + BF₃ → O–BF₂* + F*. B goes to a bridging O of the same Si atom. The B–O bond forms before the path's start. A rough scan in DFT found no higher saddle on the way into that adduct. The reacting Si is in a strained three-membered ring, so it's probably more reactive than most of a silica surface. It's on the prepared surface, which can rebuild to a lower form. Its own record lists a doubt. It counts from the gas bound at another site. ", "r²SCAN+rVV10": 0.53, "HSE06-D3(BJ)": 0.52, "rev-vdW-DF2": 0.51, "RPBE": 0.29, "ωB97M-V": 0.55}, {"member": "CF₄", "note": "O* + CF₄ → O–CF₃* + F*. C goes to a terminal O of the same Si atom. DFT also followed a path whose top lies 0.73 eV lower. The reacting Si is in a strained three-membered ring, so it's probably more reactive than most of a silica surface. It's on the prepared surface, which can rebuild to a lower form. Its own record lists a doubt.", "r²SCAN+rVV10": 3.1, "HSE06-D3(BJ)": 3.39, "rev-vdW-DF2": 2.93, "RPBE": 3.02, "ωB97M-V": 3.37}, {"member": "COF₂", "note": "O* + COF₂ → O–COF* + F*. C goes to a bridging O of the same Si atom. The reacting Si is in a strained three-membered ring, so it's probably more reactive than most of a silica surface. It's on the prepared surface, which can rebuild to a lower form. Its own record lists a doubt.", "r²SCAN+rVV10": 1.23, "CCSD(T) on a cluster": 1.51, "HSE06-D3(BJ)": 1.39, "rev-vdW-DF2": 1.21, "RPBE": 1.38, "ωB97M-V": 1.38}, {"member": "GeF₄", "note": "No reliable value was found."}, {"member": "NbF₅", "note": "O* + NbF₅ → O–NbF₄* + F*. Nb goes to a bridging O of the same Si atom. A learned potential found a saddle 0.6 eV lower, which doesn't lead to the named product. The reacting Si is in a strained three-membered ring, so it's probably more reactive than most of a silica surface. It's on the prepared surface, which can rebuild to a lower form. Its own record lists a doubt.", "r²SCAN+rVV10": 1.14, "HSE06-D3(BJ)": 1.15, "rev-vdW-DF2": 1.11, "RPBE": 0.94, "ωB97M-V": 1.24}, {"member": "PF₅", "note": "O* + PF₅ → O–PF₄* + F*. P goes to a bridging O of the same Si atom. The P–O bond forms before the path's start. A rough scan in DFT found no higher saddle on the way into that adduct. The reacting Si is in a strained three-membered ring, so it's probably more reactive than most of a silica surface. It's on the prepared surface, which can rebuild to a lower form. Its own record lists a doubt.", "r²SCAN+rVV10": 0.39, "HSE06-D3(BJ)": 0.43, "rev-vdW-DF2": 0.43, "RPBE": 0.56, "ωB97M-V": 0.41}, {"member": "SF₄", "note": "O* + SF₄ → O–SF₃* + F*. S goes to a bridging O of the same Si atom. The reacting Si is in a strained three-membered ring, so it's probably more reactive than most of a silica surface. It's on the prepared surface, which can rebuild to a lower form. Its own record lists a doubt.", "r²SCAN+rVV10": 0.52, "HSE06-D3(BJ)": 0.69, "rev-vdW-DF2": 0.61, "RPBE": 1.18, "ωB97M-V": 0.56}, {"member": "SOF₂", "note": "O* + SOF₂ → O–SOF* + F*. S goes to a bridging O of the same Si atom. The reacting Si is in a strained three-membered ring, so it's probably more reactive than most of a silica surface. It's on the prepared surface, which can rebuild to a lower form. Its own record lists a doubt.", "r²SCAN+rVV10": 1.26, "CCSD(T) on a cluster": 1.56, "HSE06-D3(BJ)": 1.49, "rev-vdW-DF2": 1.19, "RPBE": 1.37, "ωB97M-V": 1.47}, {"member": "SiF₄", "note": "O* + SiF₄ → O–SiF₃* + F*. Si goes to a bridging O of the same Si atom. The reacting Si is in a strained three-membered ring, so it's probably more reactive than most of a silica surface. It's on the prepared surface, which can rebuild to a lower form. Its own record lists a doubt.", "r²SCAN+rVV10": 0.94, "CCSD(T) on a cluster": 1.16, "HSE06-D3(BJ)": 0.98, "rev-vdW-DF2": 0.95, "RPBE": 1.07, "ωB97M-V": 0.98}, {"member": "TaF₅", "note": "O* + TaF₅ → O–TaF₄* + F*. Ta goes to a terminal O of the same Si atom. A learned potential found a saddle 0.5 eV lower, which doesn't lead to the named product. The Ta–O bond is already made at the path's start, and its forming may have a barrier. DFT also followed a path whose top lies 0.51 eV lower. No path was converged up to one of its minima, so a higher saddle may lie there. Other bonds have also changed by the path's end. The reacting Si is in a strained three-membered ring, so it's probably more reactive than most of a silica surface. It's on the prepared surface, which can rebuild to a lower form. Its own record lists a doubt. It counts from the gas bound at another site.", "r²SCAN+rVV10": 1.1, "HSE06-D3(BJ)": 1.14, "rev-vdW-DF2": 1.04, "RPBE": 1.28, "ωB97M-V": 1.11}, {"member": "TiF₄", "note": "O* + TiF₄ → O–TiF₃* + F*. Ti goes to a bridging O of the same Si atom. The Ti–O bond is already made at the path's start, and its forming may have a barrier. No path was converged up to one of its minima, so a higher saddle may lie there. The reacting Si is in a strained three-membered ring, so it's probably more reactive than most of a silica surface. It's on the prepared surface, which can rebuild to a lower form. Its own record lists a doubt. It counts from the gas bound at another site.", "r²SCAN+rVV10": 0.64, "HSE06-D3(BJ)": 0.74, "rev-vdW-DF2": 0.72, "RPBE": 0.73, "ωB97M-V": 0.69}, {"member": "WOF₄", "note": "O* + WOF₄ → O–WOF₃* + F*. W goes to a bridging O of the same Si atom. The W–O bond is already made at the path's start, and its forming may have a barrier. The reacting Si is in a strained three-membered ring, so it's probably more reactive than most of a silica surface. It's on the prepared surface, which can rebuild to a lower form. Its own record lists a doubt.", "r²SCAN+rVV10": 0.89, "rev-vdW-DF2": 0.81, "RPBE": 0.49, "ωB97M-V": 0.92}]}, {"quantity": "the largest rise on the whole way from the reactants to the products, any desorption included, in eV", "methods_and_checks": [{"for": ["BF₃", "CF₄", "GeF₄", "NbF₅", "PF₅", "SF₄", "TaF₅", "TiF₄", "WOF₄"], "about": "A model of a step in thermal atomic layer etching. Materials and reagents are varied systematically, so this pair needn't be a known or workable etch. A star marks what is bound to the surface. Each gas is the one written molecule, though some would condense or form dimers, as those of Al and Ga do strongly. Plane-wave PAW DFT on slabs in the DFT code, with no zero-point terms. A learned potential proposed the structures, r²SCAN+rVV10 converged them, and any other method is a single point on those. This sort of step hasn't been checked against measurements on surfaces. RPBE has no dispersion term, so can put a state that dispersion binds, as it does a large adsorbed molecule, far too high. The methods' agreement is therefore also counted without it. A search with twice the effort and another seed led DFT to a highest saddle or a product over 0.1 eV lower in 8 of 28 repeated cases (by up to 1.19 eV), and to another sort of outcome in 3. On bare oxides alone, it found a lower one in 4 of 7. Products in which the halogen has also taken the site of one of the surface's O weren't sought, so the series leave out the few that turned up. "}, {"for": ["COF₂", "SOF₂", "SiF₄"], "about": "A model of a step in thermal atomic layer etching. Materials and reagents are varied systematically, so this pair needn't be a known or workable etch. A star marks what is bound to the surface. Each gas is the one written molecule, though some would condense or form dimers, as those of Al and Ga do strongly. Plane-wave PAW DFT on slabs in the DFT code, with no zero-point terms. A learned potential proposed the structures, r²SCAN+rVV10 converged them, and any other method is a single point on those. This sort of step hasn't been checked against measurements on surfaces. RPBE has no dispersion term, so can put a state that dispersion binds, as it does a large adsorbed molecule, far too high. The methods' agreement is therefore also counted without it. A value “on a cluster” is a hybrid's on the slab, corrected to the named method on a cluster that is cut from it, and so isn't independent of that hybrid's. A search with twice the effort and another seed led DFT to a highest saddle or a product over 0.1 eV lower in 8 of 28 repeated cases (by up to 1.19 eV), and to another sort of outcome in 3. On bare oxides alone, it found a lower one in 4 of 7. Products in which the halogen has also taken the site of one of the surface's O weren't sought, so the series leave out the few that turned up. "}], "members": [{"member": "BF₃", "note": "O* + BF₃ → O–BF₂* + F*. B goes to a bridging O of the same Si atom. The B–O bond forms before the path's start. A rough scan in DFT found no higher saddle on the way into that adduct. The reacting Si is in a strained three-membered ring, so it's probably more reactive than most of a silica surface. It's on the prepared surface, which can rebuild to a lower form. Its own record lists a doubt. It counts from the gas bound at another site. ", "r²SCAN+rVV10": 0.53, "HSE06-D3(BJ)": 0.52, "rev-vdW-DF2": 0.51, "RPBE": 0.48, "ωB97M-V": 0.55}, {"member": "CF₄", "note": "O* + CF₄ → O–CF₃* + F*. C goes to a terminal O of the same Si atom. DFT also followed a path whose top lies 0.73 eV lower. The reacting Si is in a strained three-membered ring, so it's probably more reactive than most of a silica surface. It's on the prepared surface, which can rebuild to a lower form. Its own record lists a doubt.", "r²SCAN+rVV10": 3.1, "HSE06-D3(BJ)": 3.39, "rev-vdW-DF2": 2.93, "RPBE": 3.3, "ωB97M-V": 3.37}, {"member": "COF₂", "note": "O* + COF₂ → O–COF* + F*. C goes to a bridging O of the same Si atom. The reacting Si is in a strained three-membered ring, so it's probably more reactive than most of a silica surface. It's on the prepared surface, which can rebuild to a lower form. Its own record lists a doubt.", "r²SCAN+rVV10": 1.23, "CCSD(T) on a cluster": 1.51, "HSE06-D3(BJ)": 1.39, "rev-vdW-DF2": 1.21, "RPBE": 1.46, "ωB97M-V": 1.38}, {"member": "GeF₄", "note": "No reliable value was found."}, {"member": "NbF₅", "note": "O* + NbF₅ → O–NbF₄* + F*. Nb goes to a bridging O of the same Si atom. A learned potential found a saddle 0.6 eV lower, which doesn't lead to the named product. The reacting Si is in a strained three-membered ring, so it's probably more reactive than most of a silica surface. It's on the prepared surface, which can rebuild to a lower form. Its own record lists a doubt.", "r²SCAN+rVV10": 1.14, "HSE06-D3(BJ)": 1.15, "rev-vdW-DF2": 1.11, "RPBE": 1.35, "ωB97M-V": 1.24}, {"member": "PF₅", "note": "O* + PF₅ → O–PF₄* + F*. P goes to a bridging O of the same Si atom. The P–O bond forms before the path's start. A rough scan in DFT found no higher saddle on the way into that adduct. The reacting Si is in a strained three-membered ring, so it's probably more reactive than most of a silica surface. It's on the prepared surface, which can rebuild to a lower form. Its own record lists a doubt.", "r²SCAN+rVV10": 0.39, "HSE06-D3(BJ)": 0.43, "rev-vdW-DF2": 0.43, "RPBE": 0.87, "ωB97M-V": 0.41}, {"member": "SF₄", "note": "O* + SF₄ → O–SF₃* + F*. S goes to a bridging O of the same Si atom. The reacting Si is in a strained three-membered ring, so it's probably more reactive than most of a silica surface. It's on the prepared surface, which can rebuild to a lower form. Its own record lists a doubt.", "r²SCAN+rVV10": 0.52, "HSE06-D3(BJ)": 0.69, "rev-vdW-DF2": 0.61, "RPBE": 1.35, "ωB97M-V": 0.56}, {"member": "SOF₂", "note": "O* + SOF₂ → O–SOF* + F*. S goes to a bridging O of the same Si atom. The reacting Si is in a strained three-membered ring, so it's probably more reactive than most of a silica surface. It's on the prepared surface, which can rebuild to a lower form. Its own record lists a doubt.", "r²SCAN+rVV10": 1.26, "CCSD(T) on a cluster": 1.56, "HSE06-D3(BJ)": 1.49, "rev-vdW-DF2": 1.19, "RPBE": 1.53, "ωB97M-V": 1.47}, {"member": "SiF₄", "note": "O* + SiF₄ → O–SiF₃* + F*. Si goes to a bridging O of the same Si atom. The reacting Si is in a strained three-membered ring, so it's probably more reactive than most of a silica surface. It's on the prepared surface, which can rebuild to a lower form. Its own record lists a doubt.", "r²SCAN+rVV10": 0.94, "CCSD(T) on a cluster": 1.16, "HSE06-D3(BJ)": 0.98, "rev-vdW-DF2": 0.95, "RPBE": 1.45, "ωB97M-V": 0.98}, {"member": "TaF₅", "note": "O* + TaF₅ → O–TaF₄* + F*. Ta goes to a terminal O of the same Si atom. A learned potential found a saddle 0.5 eV lower, which doesn't lead to the named product. The Ta–O bond is already made at the path's start, and its forming may have a barrier. DFT also followed a path whose top lies 0.51 eV lower. No path was converged up to one of its minima, so a higher saddle may lie there. Other bonds have also changed by the path's end. The reacting Si is in a strained three-membered ring, so it's probably more reactive than most of a silica surface. It's on the prepared surface, which can rebuild to a lower form. Its own record lists a doubt. It counts from the gas bound at another site.", "r²SCAN+rVV10": 1.1, "HSE06-D3(BJ)": 1.14, "rev-vdW-DF2": 1.04, "RPBE": 1.28, "ωB97M-V": 1.11}, {"member": "TiF₄", "note": "O* + TiF₄ → O–TiF₃* + F*. Ti goes to a bridging O of the same Si atom. The Ti–O bond is already made at the path's start, and its forming may have a barrier. No path was converged up to one of its minima, so a higher saddle may lie there. The reacting Si is in a strained three-membered ring, so it's probably more reactive than most of a silica surface. It's on the prepared surface, which can rebuild to a lower form. Its own record lists a doubt. It counts from the gas bound at another site.", "r²SCAN+rVV10": 0.64, "HSE06-D3(BJ)": 0.74, "rev-vdW-DF2": 0.72, "RPBE": 0.73, "ωB97M-V": 0.69}, {"member": "WOF₄", "note": "O* + WOF₄ → O–WOF₃* + F*. W goes to a bridging O of the same Si atom. The W–O bond is already made at the path's start, and its forming may have a barrier. The reacting Si is in a strained three-membered ring, so it's probably more reactive than most of a silica surface. It's on the prepared surface, which can rebuild to a lower form. Its own record lists a doubt.", "r²SCAN+rVV10": 0.89, "rev-vdW-DF2": 0.81, "RPBE": 0.81, "ωB97M-V": 0.92}]}, {"quantity": "the saddle's energy from the gas, in eV", "methods_and_checks": [{"for": ["BF₃", "CF₄", "GeF₄", "NbF₅", "PF₅", "SF₄", "TaF₅", "TiF₄", "WOF₄"], "about": "A model of a step in thermal atomic layer etching. Materials and reagents are varied systematically, so this pair needn't be a known or workable etch. A star marks what is bound to the surface. Each gas is the one written molecule, though some would condense or form dimers, as those of Al and Ga do strongly. Plane-wave PAW DFT on slabs in the DFT code, with no zero-point terms. A learned potential proposed the structures, r²SCAN+rVV10 converged them, and any other method is a single point on those. This sort of step hasn't been checked against measurements on surfaces. RPBE has no dispersion term, so can put a state that dispersion binds, as it does a large adsorbed molecule, far too high. The methods' agreement is therefore also counted without it. A search with twice the effort and another seed led DFT to a highest saddle or a product over 0.1 eV lower in 8 of 28 repeated cases (by up to 1.19 eV), and to another sort of outcome in 3. On bare oxides alone, it found a lower one in 4 of 7. Products in which the halogen has also taken the site of one of the surface's O weren't sought, so the series leave out the few that turned up. "}, {"for": ["COF₂", "SOF₂", "SiF₄"], "about": "A model of a step in thermal atomic layer etching. Materials and reagents are varied systematically, so this pair needn't be a known or workable etch. A star marks what is bound to the surface. Each gas is the one written molecule, though some would condense or form dimers, as those of Al and Ga do strongly. Plane-wave PAW DFT on slabs in the DFT code, with no zero-point terms. A learned potential proposed the structures, r²SCAN+rVV10 converged them, and any other method is a single point on those. This sort of step hasn't been checked against measurements on surfaces. RPBE has no dispersion term, so can put a state that dispersion binds, as it does a large adsorbed molecule, far too high. The methods' agreement is therefore also counted without it. A value “on a cluster” is a hybrid's on the slab, corrected to the named method on a cluster that is cut from it, and so isn't independent of that hybrid's. A search with twice the effort and another seed led DFT to a highest saddle or a product over 0.1 eV lower in 8 of 28 repeated cases (by up to 1.19 eV), and to another sort of outcome in 3. On bare oxides alone, it found a lower one in 4 of 7. Products in which the halogen has also taken the site of one of the surface's O weren't sought, so the series leave out the few that turned up. "}], "members": [{"member": "BF₃", "note": "O* + BF₃ → O–BF₂* + F*. B goes to a bridging O of the same Si atom. The B–O bond forms before the path's start. A rough scan in DFT found no higher saddle on the way into that adduct. The reacting Si is in a strained three-membered ring, so it's probably more reactive than most of a silica surface. It's on the prepared surface, which can rebuild to a lower form. Its own record lists a doubt.", "r²SCAN+rVV10": -0.25, "HSE06-D3(BJ)": -0.15, "rev-vdW-DF2": -0.07, "RPBE": 0.48, "ωB97M-V": -0.2}, {"member": "CF₄", "note": "O* + CF₄ → O–CF₃* + F*. C goes to a terminal O of the same Si atom. DFT also followed a path whose top lies 0.73 eV lower. The reacting Si is in a strained three-membered ring, so it's probably more reactive than most of a silica surface. It's on the prepared surface, which can rebuild to a lower form. Its own record lists a doubt.", "r²SCAN+rVV10": 2.77, "HSE06-D3(BJ)": 3.19, "rev-vdW-DF2": 2.72, "RPBE": 3.3, "ωB97M-V": 3.06}, {"member": "COF₂", "note": "O* + COF₂ → O–COF* + F*. C goes to a bridging O of the same Si atom. The reacting Si is in a strained three-membered ring, so it's probably more reactive than most of a silica surface. It's on the prepared surface, which can rebuild to a lower form. Its own record lists a doubt.", "r²SCAN+rVV10": 0.84, "CCSD(T) on a cluster": 1.14, "HSE06-D3(BJ)": 1.05, "rev-vdW-DF2": 0.9, "RPBE": 1.46, "ωB97M-V": 1.02}, {"member": "GeF₄", "note": "No reliable value was found."}, {"member": "NbF₅", "note": "O* + NbF₅ → O–NbF₄* + F*. Nb goes to a bridging O of the same Si atom. A learned potential found a saddle 0.6 eV lower, which doesn't lead to the named product. The reacting Si is in a strained three-membered ring, so it's probably more reactive than most of a silica surface. It's on the prepared surface, which can rebuild to a lower form. Its own record lists a doubt.", "r²SCAN+rVV10": -0.09, "HSE06-D3(BJ)": 0.12, "rev-vdW-DF2": 0.26, "RPBE": 1.35, "ωB97M-V": 0.02}, {"member": "PF₅", "note": "O* + PF₅ → O–PF₄* + F*. P goes to a bridging O of the same Si atom. The P–O bond forms before the path's start. A rough scan in DFT found no higher saddle on the way into that adduct. The reacting Si is in a strained three-membered ring, so it's probably more reactive than most of a silica surface. It's on the prepared surface, which can rebuild to a lower form. Its own record lists a doubt.", "r²SCAN+rVV10": -0.23, "HSE06-D3(BJ)": -0.1, "rev-vdW-DF2": -0.01, "RPBE": 0.87, "ωB97M-V": -0.17}, {"member": "SF₄", "note": "O* + SF₄ → O–SF₃* + F*. S goes to a bridging O of the same Si atom. The reacting Si is in a strained three-membered ring, so it's probably more reactive than most of a silica surface. It's on the prepared surface, which can rebuild to a lower form. Its own record lists a doubt.", "r²SCAN+rVV10": -0.02, "HSE06-D3(BJ)": 0.24, "rev-vdW-DF2": 0.18, "RPBE": 1.35, "ωB97M-V": 0.08}, {"member": "SOF₂", "note": "O* + SOF₂ → O–SOF* + F*. S goes to a bridging O of the same Si atom. The reacting Si is in a strained three-membered ring, so it's probably more reactive than most of a silica surface. It's on the prepared surface, which can rebuild to a lower form. Its own record lists a doubt.", "r²SCAN+rVV10": 0.77, "CCSD(T) on a cluster": 1.08, "HSE06-D3(BJ)": 1.0, "rev-vdW-DF2": 0.79, "RPBE": 1.53, "ωB97M-V": 0.98}, {"member": "SiF₄", "note": "O* + SiF₄ → O–SiF₃* + F*. Si goes to a bridging O of the same Si atom. The reacting Si is in a strained three-membered ring, so it's probably more reactive than most of a silica surface. It's on the prepared surface, which can rebuild to a lower form. Its own record lists a doubt.", "r²SCAN+rVV10": 0.41, "CCSD(T) on a cluster": 0.68, "HSE06-D3(BJ)": 0.54, "rev-vdW-DF2": 0.62, "RPBE": 1.45, "ωB97M-V": 0.48}, {"member": "TaF₅", "note": "O* + TaF₅ → O–TaF₄* + F*. Ta goes to a terminal O of the same Si atom. A learned potential found a saddle 0.5 eV lower, which doesn't lead to the named product. The Ta–O bond is already made at the path's start, and its forming may have a barrier. DFT also followed a path whose top lies 0.51 eV lower. No path was converged up to one of its minima, so a higher saddle may lie there. Other bonds have also changed by the path's end. The reacting Si is in a strained three-membered ring, so it's probably more reactive than most of a silica surface. It's on the prepared surface, which can rebuild to a lower form. Its own record lists a doubt.", "r²SCAN+rVV10": -0.27, "HSE06-D3(BJ)": -0.17, "rev-vdW-DF2": -0.04, "RPBE": 1.09, "ωB97M-V": -0.25}, {"member": "TiF₄", "note": "O* + TiF₄ → O–TiF₃* + F*. Ti goes to a bridging O of the same Si atom. The Ti–O bond is already made at the path's start, and its forming may have a barrier. No path was converged up to one of its minima, so a higher saddle may lie there. The reacting Si is in a strained three-membered ring, so it's probably more reactive than most of a silica surface. It's on the prepared surface, which can rebuild to a lower form. Its own record lists a doubt.", "r²SCAN+rVV10": -0.34, "HSE06-D3(BJ)": -0.21, "rev-vdW-DF2": -0.03, "RPBE": 0.72, "ωB97M-V": -0.25}, {"member": "WOF₄", "note": "O* + WOF₄ → O–WOF₃* + F*. W goes to a bridging O of the same Si atom. The W–O bond is already made at the path's start, and its forming may have a barrier. The reacting Si is in a strained three-membered ring, so it's probably more reactive than most of a silica surface. It's on the prepared surface, which can rebuild to a lower form. Its own record lists a doubt.", "r²SCAN+rVV10": -0.22, "HSE06-D3(BJ)": -0.15, "rev-vdW-DF2": 0.03, "RPBE": 0.81, "ωB97M-V": -0.19}], "agreement": {"margin": 0.03, "all methods but RPBE and CCSD(T) on a cluster": {"on_each_member's_sign": {"agree": 6, "disagree": 1, "too_close_to_tell": 4}, "on_each_pair's_order": {"agree": 45, "disagree": 3, "too_close_to_tell": 7}}, "all methods": {"on_each_member's_sign": {"agree": 4, "disagree": 6, "too_close_to_tell": 1}, "on_each_pair's_order": {"agree": 43, "disagree": 7, "too_close_to_tell": 5}}, "HSE06-D3(BJ) against r²SCAN+rVV10": {"on_each_member's_sign": {"agree": 9, "disagree": 1, "too_close_to_tell": 1}, "on_each_pair's_order": {"agree": 50, "disagree": 0, "too_close_to_tell": 5}, "mean_difference": 0.181, "mean_absolute_difference_as_percent_of_the_mean_size": 32.0, "mean_absolute_difference_in_changes_between_members_as_percent_of_their_mean_size": 12.3}, "rev-vdW-DF2 against r²SCAN+rVV10": {"on_each_member's_sign": {"agree": 6, "disagree": 1, "too_close_to_tell": 4}, "on_each_pair's_order": {"agree": 46, "disagree": 2, "too_close_to_tell": 7}, "mean_difference": 0.18, "mean_absolute_difference_as_percent_of_the_mean_size": 33.5, "mean_absolute_difference_in_changes_between_members_as_percent_of_their_mean_size": 15.7}, "ωB97M-V against r²SCAN+rVV10": {"on_each_member's_sign": {"agree": 9, "disagree": 0, "too_close_to_tell": 2}, "on_each_pair's_order": {"agree": 50, "disagree": 0, "too_close_to_tell": 5}, "mean_difference": 0.11, "mean_absolute_difference_as_percent_of_the_mean_size": 19.5, "mean_absolute_difference_in_changes_between_members_as_percent_of_their_mean_size": 10.6}, "RPBE against r²SCAN+rVV10": {"on_each_member's_sign": {"agree": 4, "disagree": 6, "too_close_to_tell": 1}, "on_each_pair's_order": {"agree": 45, "disagree": 4, "too_close_to_tell": 6}, "mean_difference": 1.0, "mean_absolute_difference_as_percent_of_the_mean_size": 177.8, "mean_absolute_difference_in_changes_between_members_as_percent_of_their_mean_size": 41.4}, "CCSD(T) on a cluster against r²SCAN+rVV10": {"on_each_member's_sign": {"agree": 3, "disagree": 0}, "on_each_pair's_order": {"agree": 3, "disagree": 0}, "mean_difference": 0.293, "mean_absolute_difference_as_percent_of_the_mean_size": 43.6, "mean_absolute_difference_in_changes_between_members_as_percent_of_their_mean_size": 9.3}}}, {"quantity": "the adsorption energy, in eV", "methods_and_checks": [{"for": ["BF₃", "CF₄", "GeF₄", "NbF₅", "PF₅", "SF₄", "TaF₅", "TiF₄", "WOF₄"], "about": "A model of a step in thermal atomic layer etching. Materials and reagents are varied systematically, so this pair needn't be a known or workable etch. A star marks what is bound to the surface. Each gas is the one written molecule, though some would condense or form dimers, as those of Al and Ga do strongly. Plane-wave PAW DFT on slabs in the DFT code, with no zero-point terms. A learned potential proposed the structures, r²SCAN+rVV10 converged them, and any other method is a single point on those. This sort of step hasn't been checked against measurements on surfaces. RPBE has no dispersion term, so can put a state that dispersion binds, as it does a large adsorbed molecule, far too high. The methods' agreement is therefore also counted without it. A search with twice the effort and another seed led DFT to a highest saddle or a product over 0.1 eV lower in 8 of 28 repeated cases (by up to 1.19 eV), and to another sort of outcome in 3. On bare oxides alone, it found a lower one in 4 of 7. Products in which the halogen has also taken the site of one of the surface's O weren't sought, so the series leave out the few that turned up. "}, {"for": ["COF₂", "SOF₂", "SiF₄"], "about": "A model of a step in thermal atomic layer etching. Materials and reagents are varied systematically, so this pair needn't be a known or workable etch. A star marks what is bound to the surface. Each gas is the one written molecule, though some would condense or form dimers, as those of Al and Ga do strongly. Plane-wave PAW DFT on slabs in the DFT code, with no zero-point terms. A learned potential proposed the structures, r²SCAN+rVV10 converged them, and any other method is a single point on those. This sort of step hasn't been checked against measurements on surfaces. RPBE has no dispersion term, so can put a state that dispersion binds, as it does a large adsorbed molecule, far too high. The methods' agreement is therefore also counted without it. A value “on a cluster” is a hybrid's on the slab, corrected to the named method on a cluster that is cut from it, and so isn't independent of that hybrid's. A search with twice the effort and another seed led DFT to a highest saddle or a product over 0.1 eV lower in 8 of 28 repeated cases (by up to 1.19 eV), and to another sort of outcome in 3. On bare oxides alone, it found a lower one in 4 of 7. Products in which the halogen has also taken the site of one of the surface's O weren't sought, so the series leave out the few that turned up. "}], "members": [{"member": "BF₃", "note": "O* + BF₃ → O–BF₂* + F*. The gas is bound as an adduct, by its B to the surface's O. The reacting Si is in a strained three-membered ring, so it's probably more reactive than most of a silica surface. It's on the prepared surface, which can rebuild to a lower form. Its own record lists a doubt. ", "r²SCAN+rVV10": -0.79, "HSE06-D3(BJ)": -0.67, "rev-vdW-DF2": -0.58, "RPBE": 0.24, "ωB97M-V": -0.75}, {"member": "CF₄", "note": "O* + CF₄ → O–CF₃* + F*. The reacting Si is in a strained three-membered ring, so it's probably more reactive than most of a silica surface. It's on the prepared surface, which can rebuild to a lower form. Its own record lists a doubt.", "r²SCAN+rVV10": -0.33, "HSE06-D3(BJ)": -0.21, "rev-vdW-DF2": -0.21, "RPBE": 0.28, "ωB97M-V": -0.31}, {"member": "COF₂", "note": "O* + COF₂ → O–COF* + F*. The reacting Si is in a strained three-membered ring, so it's probably more reactive than most of a silica surface. It's on the prepared surface, which can rebuild to a lower form. Its own record lists a doubt.", "r²SCAN+rVV10": -0.39, "CCSD(T) on a cluster": -0.36, "HSE06-D3(BJ)": -0.34, "rev-vdW-DF2": -0.3, "RPBE": 0.08, "ωB97M-V": -0.37}, {"member": "GeF₄", "note": "O* + GeF₄ → O–GeF₃* + F*. The reacting Si is in a strained three-membered ring, so it's probably more reactive than most of a silica surface. It's on the prepared surface, which can rebuild to a lower form. Its own record lists a doubt.", "r²SCAN+rVV10": -0.77, "HSE06-D3(BJ)": -0.61, "rev-vdW-DF2": -0.51, "RPBE": 0.35, "ωB97M-V": -0.71}, {"member": "NbF₅", "note": "O* + NbF₅ → O–NbF₄* + F*. The gas is bound as an adduct, by its Nb to the surface's O. The reacting Si is in a strained three-membered ring, so it's probably more reactive than most of a silica surface. It's on the prepared surface, which can rebuild to a lower form. Its own record lists a doubt.", "r²SCAN+rVV10": -1.23, "HSE06-D3(BJ)": -1.03, "rev-vdW-DF2": -0.85, "RPBE": 0.41, "ωB97M-V": -1.22}, {"member": "PF₅", "note": "O* + PF₅ → O–PF₄* + F*. The gas is bound as an adduct, by its P to the surface's O. The reacting Si is in a strained three-membered ring, so it's probably more reactive than most of a silica surface. It's on the prepared surface, which can rebuild to a lower form. Its own record lists a doubt.", "r²SCAN+rVV10": -0.62, "HSE06-D3(BJ)": -0.53, "rev-vdW-DF2": -0.44, "RPBE": 0.31, "ωB97M-V": -0.58}, {"member": "SF₄", "note": "O* + SF₄ → O–SF₃* + F*. The reacting Si is in a strained three-membered ring, so it's probably more reactive than most of a silica surface. It's on the prepared surface, which can rebuild to a lower form. Its own record lists a doubt.", "r²SCAN+rVV10": -0.54, "HSE06-D3(BJ)": -0.45, "rev-vdW-DF2": -0.43, "RPBE": 0.18, "ωB97M-V": -0.49}, {"member": "SOF₂", "note": "O* + SOF₂ → O–SOF* + F*. The reacting Si is in a strained three-membered ring, so it's probably more reactive than most of a silica surface. It's on the prepared surface, which can rebuild to a lower form. Its own record lists a doubt.", "r²SCAN+rVV10": -0.5, "CCSD(T) on a cluster": -0.48, "HSE06-D3(BJ)": -0.48, "rev-vdW-DF2": -0.4, "RPBE": 0.17, "ωB97M-V": -0.49}, {"member": "SiF₄", "note": "O* + SiF₄ → O–SiF₃* + F*. The reacting Si is in a strained three-membered ring, so it's probably more reactive than most of a silica surface. It's on the prepared surface, which can rebuild to a lower form. Its own record lists a doubt.", "r²SCAN+rVV10": -0.53, "CCSD(T) on a cluster": -0.48, "HSE06-D3(BJ)": -0.43, "rev-vdW-DF2": -0.33, "RPBE": 0.38, "ωB97M-V": -0.5}, {"member": "TaF₅", "note": "O* + TaF₅ → O–TaF₄* + F*. The gas is bound as an adduct, by its Ta to the surface's O. The reacting Si is in a strained three-membered ring, so it's probably more reactive than most of a silica surface. It's on the prepared surface, which can rebuild to a lower form. Its own record lists a doubt.", "r²SCAN+rVV10": -1.36, "HSE06-D3(BJ)": -1.3, "rev-vdW-DF2": -1.08, "RPBE": -0.19, "ωB97M-V": -1.36}, {"member": "TiF₄", "note": "O* + TiF₄ → O–TiF₃* + F*. The gas is bound as an adduct, by its Ti to the surface's O. The reacting Si is in a strained three-membered ring, so it's probably more reactive than most of a silica surface. It's on the prepared surface, which can rebuild to a lower form. Its own record lists a doubt.", "r²SCAN+rVV10": -0.98, "HSE06-D3(BJ)": -0.95, "rev-vdW-DF2": -0.75, "RPBE": -0.02, "ωB97M-V": -0.94}, {"member": "WOF₄", "note": "O* + WOF₄ → O–WOF₃* + F*. The gas is bound as an adduct, by its W to the surface's O. The reacting Si is in a strained three-membered ring, so it's probably more reactive than most of a silica surface. It's on the prepared surface, which can rebuild to a lower form. Its own record lists a doubt.", "r²SCAN+rVV10": -1.11, "HSE06-D3(BJ)": -1.01, "rev-vdW-DF2": -0.79, "RPBE": 0.32, "ωB97M-V": -1.11}], "agreement": {"margin": 0.03, "all methods but RPBE and CCSD(T) on a cluster": {"on_each_member's_sign": {"agree": 12, "disagree": 0}, "on_each_pair's_order": {"agree": 59, "disagree": 0, "too_close_to_tell": 7}}, "all methods": {"on_each_member's_sign": {"agree": 1, "disagree": 10, "too_close_to_tell": 1}, "on_each_pair's_order": {"agree": 27, "disagree": 30, "too_close_to_tell": 9}}, "HSE06-D3(BJ) against r²SCAN+rVV10": {"on_each_member's_sign": {"agree": 12, "disagree": 0}, "on_each_pair's_order": {"agree": 61, "disagree": 0, "too_close_to_tell": 5}, "mean_difference": 0.095, "mean_absolute_difference_as_percent_of_the_mean_size": 12.5, "mean_absolute_difference_in_changes_between_members_as_percent_of_their_mean_size": 15.1}, "rev-vdW-DF2 against r²SCAN+rVV10": {"on_each_member's_sign": {"agree": 12, "disagree": 0}, "on_each_pair's_order": {"agree": 60, "disagree": 0, "too_close_to_tell": 6}, "mean_difference": 0.207, "mean_absolute_difference_as_percent_of_the_mean_size": 27.1, "mean_absolute_difference_in_changes_between_members_as_percent_of_their_mean_size": 27.4}, "ωB97M-V against r²SCAN+rVV10": {"on_each_member's_sign": {"agree": 12, "disagree": 0}, "on_each_pair's_order": {"agree": 62, "disagree": 0, "too_close_to_tell": 4}, "mean_difference": 0.0267, "mean_absolute_difference_as_percent_of_the_mean_size": 3.5, "mean_absolute_difference_in_changes_between_members_as_percent_of_their_mean_size": 5.9}, "RPBE against r²SCAN+rVV10": {"on_each_member's_sign": {"agree": 1, "disagree": 10, "too_close_to_tell": 1}, "on_each_pair's_order": {"agree": 27, "disagree": 30, "too_close_to_tell": 9}, "mean_difference": 0.972, "mean_absolute_difference_as_percent_of_the_mean_size": 127.4, "mean_absolute_difference_in_changes_between_members_as_percent_of_their_mean_size": 99.4}, "CCSD(T) on a cluster against r²SCAN+rVV10": {"on_each_member's_sign": {"agree": 3, "disagree": 0}, "on_each_pair's_order": {"agree": 2, "disagree": 0, "too_close_to_tell": 1}, "mean_difference": 0.0333, "mean_absolute_difference_as_percent_of_the_mean_size": 7.0, "mean_absolute_difference_in_changes_between_members_as_percent_of_their_mean_size": 21.4}}}, {"quantity": "the reaction energy, in eV", "methods_and_checks": [{"for": ["BF₃", "CF₄", "GeF₄", "NbF₅", "PF₅", "SF₄", "TaF₅", "TiF₄", "WOF₄"], "about": "A model of a step in thermal atomic layer etching. Materials and reagents are varied systematically, so this pair needn't be a known or workable etch. A star marks what is bound to the surface. Each gas is the one written molecule, though some would condense or form dimers, as those of Al and Ga do strongly. Plane-wave PAW DFT on slabs in the DFT code, with no zero-point terms. A learned potential proposed the structures, r²SCAN+rVV10 converged them, and any other method is a single point on those. This sort of step hasn't been checked against measurements on surfaces. RPBE has no dispersion term, so can put a state that dispersion binds, as it does a large adsorbed molecule, far too high. The methods' agreement is therefore also counted without it. A search with twice the effort and another seed led DFT to a highest saddle or a product over 0.1 eV lower in 8 of 28 repeated cases (by up to 1.19 eV), and to another sort of outcome in 3. On bare oxides alone, it found a lower one in 4 of 7. Products in which the halogen has also taken the site of one of the surface's O weren't sought, so the series leave out the few that turned up. "}, {"for": ["COF₂", "SOF₂", "SiF₄"], "about": "A model of a step in thermal atomic layer etching. Materials and reagents are varied systematically, so this pair needn't be a known or workable etch. A star marks what is bound to the surface. Each gas is the one written molecule, though some would condense or form dimers, as those of Al and Ga do strongly. Plane-wave PAW DFT on slabs in the DFT code, with no zero-point terms. A learned potential proposed the structures, r²SCAN+rVV10 converged them, and any other method is a single point on those. This sort of step hasn't been checked against measurements on surfaces. RPBE has no dispersion term, so can put a state that dispersion binds, as it does a large adsorbed molecule, far too high. The methods' agreement is therefore also counted without it. A value “on a cluster” is a hybrid's on the slab, corrected to the named method on a cluster that is cut from it, and so isn't independent of that hybrid's. A search with twice the effort and another seed led DFT to a highest saddle or a product over 0.1 eV lower in 8 of 28 repeated cases (by up to 1.19 eV), and to another sort of outcome in 3. On bare oxides alone, it found a lower one in 4 of 7. Products in which the halogen has also taken the site of one of the surface's O weren't sought, so the series leave out the few that turned up. "}], "members": [{"member": "BF₃", "note": "O* + BF₃ → O–BF₂* + F*. The reacting Si is in a strained three-membered ring, so it's probably more reactive than most of a silica surface. It's on the prepared surface, which can rebuild to a lower form. Its own record lists a doubt. ", "r²SCAN+rVV10": -1.99, "HSE06-D3(BJ)": -1.9, "rev-vdW-DF2": -1.64, "RPBE": -1.06, "ωB97M-V": -1.9}, {"member": "CF₄", "note": "O* + CF₄ → O–CF₃* + F*. The reacting Si is in a strained three-membered ring, so it's probably more reactive than most of a silica surface. It's on the prepared surface, which can rebuild to a lower form. It's to the lowest product that was found, and not the path's own. Its own record lists a doubt.", "r²SCAN+rVV10": -2.08, "HSE06-D3(BJ)": -1.97, "rev-vdW-DF2": -1.76, "RPBE": -1.15, "ωB97M-V": -2.0}, {"member": "COF₂", "note": "O* + COF₂ → O–COF* + F*. The reacting Si is in a strained three-membered ring, so it's probably more reactive than most of a silica surface. It's on the prepared surface, which can rebuild to a lower form. It's to the product of this one path. Its own record lists a doubt.", "r²SCAN+rVV10": -2.31, "CCSD(T) on a cluster": -2.26, "HSE06-D3(BJ)": -2.24, "rev-vdW-DF2": -1.98, "RPBE": -1.41, "ωB97M-V": -2.22}, {"member": "GeF₄", "note": "O* + GeF₄ → O–GeF₃* + F*. The reacting Si is in a strained three-membered ring, so it's probably more reactive than most of a silica surface. It's on the prepared surface, which can rebuild to a lower form. It's to the product of this one path. Its own record lists a doubt. ", "r²SCAN+rVV10": -2.14, "HSE06-D3(BJ)": -2.08, "rev-vdW-DF2": -1.73, "RPBE": -1.03, "ωB97M-V": -2.06}, {"member": "NbF₅", "note": "O* + NbF₅ → O–NbF₄* + F*. The reacting Si is in a strained three-membered ring, so it's probably more reactive than most of a silica surface. It's on the prepared surface, which can rebuild to a lower form. It's to the lowest product that was found, and not the path's own. Its own record lists a doubt.", "r²SCAN+rVV10": -2.42, "HSE06-D3(BJ)": -2.36, "rev-vdW-DF2": -1.98, "RPBE": -1.14, "ωB97M-V": -2.35}, {"member": "PF₅", "note": "O* + PF₅ → O–PF₄* + F*. The reacting Si is in a strained three-membered ring, so it's probably more reactive than most of a silica surface. It's on the prepared surface, which can rebuild to a lower form. It's to the product of this one path. Its own record lists a doubt.", "r²SCAN+rVV10": -2.18, "HSE06-D3(BJ)": -2.13, "rev-vdW-DF2": -1.84, "RPBE": -0.91, "ωB97M-V": -2.11}, {"member": "SF₄", "note": "O* + SF₄ → O–SF₃* + F*. The reacting Si is in a strained three-membered ring, so it's probably more reactive than most of a silica surface. It's on the prepared surface, which can rebuild to a lower form. It's to the product of this one path. Its own record lists a doubt.", "r²SCAN+rVV10": -1.81, "HSE06-D3(BJ)": -1.75, "rev-vdW-DF2": -1.48, "RPBE": -0.72, "ωB97M-V": -1.72}, {"member": "SOF₂", "note": "O* + SOF₂ → O–SOF* + F*. The reacting Si is in a strained three-membered ring, so it's probably more reactive than most of a silica surface. It's on the prepared surface, which can rebuild to a lower form. It's to the product of this one path. Its own record lists a doubt.", "r²SCAN+rVV10": -1.97, "CCSD(T) on a cluster": -1.94, "HSE06-D3(BJ)": -1.94, "rev-vdW-DF2": -1.63, "RPBE": -1.04, "ωB97M-V": -1.87}, {"member": "SiF₄", "note": "O* + SiF₄ → O–SiF₃* + F*. The reacting Si is in a strained three-membered ring, so it's probably more reactive than most of a silica surface. It's on the prepared surface, which can rebuild to a lower form. It's to the product of this one path. Its own record lists a doubt. ", "r²SCAN+rVV10": -1.94, "CCSD(T) on a cluster": -1.84, "HSE06-D3(BJ)": -1.9, "rev-vdW-DF2": -1.58, "RPBE": -0.96, "ωB97M-V": -1.85}, {"member": "TaF₅", "note": "O* + TaF₅ → O–TaF₄* + F*. The reacting Si is in a strained three-membered ring, so it's probably more reactive than most of a silica surface. It's on the prepared surface, which can rebuild to a lower form. It's to the lowest product that was found, and not the path's own. Its own record lists a doubt.", "r²SCAN+rVV10": -2.51, "HSE06-D3(BJ)": -2.45, "rev-vdW-DF2": -2.06, "RPBE": -1.23, "ωB97M-V": -2.46}, {"member": "TiF₄", "note": "O* + TiF₄ → O–TiF₃* + F*. The reacting Si is in a strained three-membered ring, so it's probably more reactive than most of a silica surface. It's on the prepared surface, which can rebuild to a lower form. Its own record lists a doubt.", "r²SCAN+rVV10": -2.06, "HSE06-D3(BJ)": -2.0, "rev-vdW-DF2": -1.61, "RPBE": -0.85, "ωB97M-V": -1.97}, {"member": "WOF₄", "note": "O* + WOF₄ → O–WOF₃* + F*. The reacting Si is in a strained three-membered ring, so it's probably more reactive than most of a silica surface. It's on the prepared surface, which can rebuild to a lower form. It's to the lowest product that was found, and not the path's own. Its own record lists a doubt. r²SCAN+rVV10 chose that product, and in RPBE the path's own is lower.", "r²SCAN+rVV10": -2.25, "HSE06-D3(BJ)": -2.29, "rev-vdW-DF2": -1.87, "ωB97M-V": -2.16}]}]}